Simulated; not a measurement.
{"formula": "Ga4CO4", "space_group": "Cmc2_1", "property": "lattice thermal conductivity", "of": {"temperature_K": 300}, "method": {"name": "the phonons' Boltzmann equation with three-phonon, four-phonon and isotope scattering, and wave-like tunnelling between branches, on forces from r²SCAN", "program": "The DFT code, phono3py 4.13 and FourPhonon 1.3, with our own scripts for the force constants", "known_error": "In our test of r²SCAN near 300 K on 44 crystals that are bonded in three dimensions, it lay typically 13% above single crystals' measured values and 50% above polycrystals', and one in ten was off by a factor of 2."}, "notes": ["The conductivity is a mean over directions, for the perfect lattice as it is at 0 K, whether or not that survives to this temperature.", "The force constants were fitted to the forces in 78 randomly displaced supercells, with Born charges found by perturbation theory with r²SCAN.", "The strongest bonds set the cubic forces' share, which says little of a loosely held atom.", "The carriers' medians are weighted by the heat that each mode carries, and that of the free path needn't be the product of the other two. These medians follow whichever modes still carry the heat, so more scattering can raise them.", "Branches are counted from the lowest at each wavevector.", "The phonons' mesh has 350 wavevectors, and a listed mode's share of the heat is that of all its equivalent wavevectors together. The modes nearest Γ also stand for the longer waves that the mesh misses, so their shares, and those of the lowest frequencies, depend on the mesh.", "Tunnelling between branches is in the conductivity, and is left out of the shares of the heat and of the medians.", "The grains' walls are taken to scatter every phonon. The values by axis within one grain include tunnelling.", "The crystal is taken as perfectly ordered, and any mixing of its elements on one kind of site, as in a solid solution, would usually lower the conductivity, and greatly if their masses differ widely.", "An element's sites are numbered in the order in which the structure lists them.", "Wavevectors q are in the reciprocal axes of the conventional cell.", "The remaining notes are on the crystal's structure and ground state.", "The gap in r²SCAN is typically 20 to 30% too narrow, by our tests."], "values": {"conductivity_W_per_m_K": 19, "conductivity_by_axis_W_per_m_K": {"a": 24, "b": 14, "c": 18}, "isotopically_pure_conductivity_W_per_m_K": 19, "conductivity_in_100_nm_grains_W_per_m_K": 7.8, "conductivity_by_axis_within_one_100_nm_grain_W_per_m_K": {"a": 11, "b": 5.2, "c": 7.3}, "frequency_below_which_heat_is_carried_in_100_nm_grains_cm-1": {"50%": 86, "90%": 208}, "percent_of_heat_by_the_lowest_three_branches_in_100_nm_grains": 57, "lattice_thermal_diffusivity_mm2_per_s": 8.5, "isochoric_heat_capacity_MJ_per_m3_K": 2.23, "heat_carriers": {"median_free_path_nm": 190, "median_speed_km_per_s": 3.1, "median_lifetime_ps": 48, "percent_of_heat_capacity_that_carries_half_the_heat": 0.61}, "frequency_below_which_heat_is_carried_cm-1": {"50%": 59, "90%": 133}, "percent_of_heat_by_frequency_cm-1": {"0 to 40": 26, "40 to 60": 25, "60 to 80": 18, "80 to 100": 11, "100 to 120": 7, "120 to 140": 3, "140 to 160": 2, "160 to 180": 2, "180 to 200": 1, "over 200": 4}, "percent_of_heat_by_branch": {"1": 32, "2": 28, "3": 19, "4": 7, "5": 2, "6": 1, "7 to 54": 11}, "modes_that_carry_the_most_heat": [{"branch": 1, "at": "q = (1/7, 0, 0)", "equivalent_wavevectors": 2, "frequency_cm-1": 27, "speed_km_per_s": 3.3, "lifetime_ps": 290, "percent_of_heat": 3.3}, {"branch": 3, "at": "q = (1/7, 0, 0)", "equivalent_wavevectors": 2, "frequency_cm-1": 59, "speed_km_per_s": 7.2, "lifetime_ps": 60, "percent_of_heat": 3.2}, {"branch": 1, "at": "q = (0, 0, 1/5)", "equivalent_wavevectors": 2, "frequency_cm-1": 26, "speed_km_per_s": 3.7, "lifetime_ps": 260, "percent_of_heat": 3.0}, {"branch": 2, "at": "q = (1/7, 1/5, 1/5)", "equivalent_wavevectors": 8, "frequency_cm-1": 48, "speed_km_per_s": 3.4, "lifetime_ps": 88, "percent_of_heat": 3.0}, {"branch": 3, "at": "q = (1/7, 0, 1/5)", "equivalent_wavevectors": 4, "frequency_cm-1": 75, "speed_km_per_s": 6.7, "lifetime_ps": 38, "percent_of_heat": 2.8}, {"branch": 1, "at": "q = (0, 1/5, 0)", "equivalent_wavevectors": 2, "frequency_cm-1": 26, "speed_km_per_s": 3.2, "lifetime_ps": 260, "percent_of_heat": 2.6}, {"branch": 3, "at": "q = (1/7, 1/5, 0)", "equivalent_wavevectors": 4, "frequency_cm-1": 72, "speed_km_per_s": 6.3, "lifetime_ps": 36, "percent_of_heat": 2.4}, {"branch": 1, "at": "q = (1/7, 1/5, 1/5)", "equivalent_wavevectors": 8, "frequency_cm-1": 41, "speed_km_per_s": 2.9, "lifetime_ps": 94, "percent_of_heat": 2.4}], "heat_capacity_weighted_anharmonic_linewidth_percent_of_frequency": 0.79, "cubic_forces_at_classical_thermal_displacements_percent_of_harmonic": 16, "four_phonon_percent_of_heat_carrying_phonons_scattering": 6, "tunnelling_percent_of_conductivity": 1}, "structure": {"cell": {"a": 5.952, "b": 8.778, "c": 9.356}, "sites": [["Ga", "4a", 0, 0.061, 0], ["Ga", "4a", 0, 0.3967, 0.0773], ["Ga", "8b", 0.2346, 0.3302, 0.7834], ["C", "4a", 0, 0.1967, 0.1688], ["O", "4a", 0, 0.1886, 0.8351], ["O", "4a", 0, 0.436, 0.6932], ["O", "8b", 0.2436, 0.069, 0.4615]], "relaxed_in": "r²SCAN", "starting_structure": "a guess, made by putting other elements into another crystal's structure, and relaxing or resizing it with learned potentials"}, "ground_state": {"method": "r²SCAN", "program": "dft", "energy_above_hull_meV_per_atom": 62, "magnetic_order": "none"}, "notes_on_the_results": {"notes": ["The conductivity would be 7% higher without four-phonon scattering, and unchanged in the relaxation-time approximation.", "Our own correction for the longest sound waves, which phono3py's mesh samples poorly, gives 18% of the conductivity.", "By the fitted force constants, the lowest optical mode at Γ is 95 cm⁻¹, moving the atoms mostly along a, with 81% of its kinetic energy on Ga (73% on Ga3) and 17% on O; and the lowest mode of the waves that double the cell, at q = (0, 0, 1/2), is 64 cm⁻¹, moving the atoms mostly along a, with 80% of its kinetic energy on Ga (44% on Ga3 and 18% on Ga1) and 17% on O. A mode can be low because its atoms are heavy, so these shares needn't show which atom is held most loosely.", "A separate calculation of its harmonic spectrum, by frozen waves, found no imaginary mode at its own wavevectors."]}, "run_times": {"this_property": ["Drawing of randomly displaced supercells: 1 s on 4 vCPUs (AMD EPYC).", "r²SCAN single point, 70 runs: from 5 s (54 atoms, 2×2×2 k-mesh) to 29 s (90 atoms, 6 k-points) on 16 vCPUs, summing to 16 min.", "r²SCAN single point, 12 runs: from 11 s (54 atoms, 4 k-points) to 19 s (54 atoms, 6 k-points) on 4 vCPUs (Intel Xeon), summing to 2.9 min.", "r²SCAN DFPT permittivity and Born charges with their ground state (18 atoms, 48 k-points, further k-points of its own for the field's response): 17 s on 16 vCPUs (Intel Xeon).", "phono3py and FourPhonon, phonon Boltzmann transport with three-phonon scattering and randomly sampled four-phonon processes, after a fit of force constants to given forces (18 atoms, 350 three-phonon q-points): 4.4 min on 16 vCPUs (Intel Xeon).", "Together these used 5.7 vCPU-hours."]}}